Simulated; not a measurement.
{"material": "Ia-3d Y₃Al₅O₁₂(110) on F-43m TiPtGe(110)", "family": "junctions of semiconductors and insulators", "design": {"substrate": "TiPtGe", "film": "Y3Al5O12", "fit": 1}, "method": "One abrupt interface between two stoichiometric slabs in vacuum, at 0 K, with the film strained to the substrate. Indices are on the axes of each space group's standard setting. Each crystal was relaxed beforehand in r²SCAN+rVV10 in VASP. The learned potential PET-MAD ranked its faces and endings, and with D3 chose the arrangement, and but for magnetic metals and some other magnets set the film's thinning and inner displacements and each slab's far face, which DFT holds as they are. r²SCAN+rVV10 in our DFT code (PAW, 480 eV, dipole correction) relaxed up to 6 Å on each side of the interface, and the same atoms of each slab alone, for up to three pairs of endings. The values are those of the pair with the highest work of separation less the cost of its two cuts, which is the potential's less what the bare slabs gain in DFT. Band edges are those of the unstrained bulk crystals in HSE06, plus any spin–orbit shift from r²SCAN in VASP, lined up by the atoms' potentials in each slab's middle, and followed to the interface along any field there.", "check_against_measurements": {"summary": "The valence offsets were compared with published measurements on 103 pairs, whatever face was measured, and the conduction offsets on 40, many of them derived from measured gaps. They were 0.91 and 0.93 eV off (root mean square). Half of the valence offsets were within 0.38 eV, but 19 missed by over 1 eV, and the worst by 3.9 eV. Sorted afterwards, those with a face that is said to be made neutral by a partly filled plane, or with a warning of a field, did no better than predicting no change, and those with a gap of over 6 eV were about 1.2 eV off. The work and the dipole are unchecked. About a fifth of the library was added after this comparison: most of its magnets, ordered alloys and semimetals, every crystal of over 24 atoms, and those with Pr, Nd or a noble gas.", "properties": {"valence offset": {"bar": "missed, with a mean error in a change of 0.92 eV, against a bar of 0.35 and 1.76 for predicting no change", "least_change_taken_as_resolved": "0.95 eV"}, "conduction offset": {"bar": "missed, with a mean error in a change of 0.70 eV, against a bar of 0.35 and 1.42 for predicting no change", "least_change_taken_as_resolved": "0.95 eV"}}}, "known_limit": "Our DFT code often warns that a k-mesh, which is shifted off Γ, lacks the crystal's symmetry. For 107 bulk crystals with that warning, the HSE06 gaps were within 0.1 eV of VASP's. Its effect on the slabs is untested.", "warnings": ["Only those faces of Y₃Al₅O₁₂ that have small cells were tried, so it may have one of lower energy.", "Nothing tests how far the two crystals would react in time, or whether this interface could be grown. Other faces, endings or oxygen contents can give very different values."], "caution": "Some of these results are doubtful; see the notes after them.", "substrate": {"formula": "TiPtGe", "space_group": "F-43m", "lattice_lengths_A": [5.937, 5.937, 5.937], "face": "(110)", "cells_in_the_ending": 1, "outer_planes_before_relaxing": "TiPtGe, TiPtGe at 2.1 Å", "on_the_relaxed_bare_face": "each element's outermost atom lies at a depth of 0.0 Å for Ge, 0.1 Å for Ti and 0.2 Å for Pt", "hse06_gap_eV": 1.5, "r2scan_rvv10_gap_without_spin_orbit_coupling_eV": 1.1, "spin_orbit_coupling_included": true, "bare_ionisation_energy_eV": 4.76, "bare_electron_affinity_eV": 3.25}, "film": {"formula": "Y3Al5O12", "space_group": "Ia-3d", "lattice_lengths_A": [11.98, 11.98, 11.98], "face": "(110)", "cells_in_the_ending": 1, "outer_planes_before_relaxing": "O, YAl at 0.4 Å, O₃ at 1.0 Å, Y₂Al₂O₄ at 1.6 Å (the cut goes through a plane of O₄, and leaves it partly filled, with O)", "on_the_relaxed_bare_face": "each element's outermost atom lies at a depth of 0.0 Å for O, 0.6 Å for Y and 0.7 Å for Al", "note": "The lattice lengths are the unstrained crystal's, and the bare levels the strained film's.", "hse06_gap_eV": 6.25, "r2scan_rvv10_gap_without_spin_orbit_coupling_eV": 5.06, "spin_orbit_coupling_included": true, "bare_ionisation_energy_eV": 7.4, "bare_electron_affinity_eV": 1.16}, "fit": "1 cell of Y₃Al₅O₁₂(110) on 4 of TiPtGe(110), with [1-1-1] along [1-1-1], in 99.7 Å² and 332 atoms; the film is strained by −0.9% and −0.9% in the plane and +0.7% along its normal", "values": {"valence_offset_eV": -3.91, "conduction_offset_eV": 0.83, "work_of_separation_J_per_m2": 2.23, "shortest_distance_across_A": 1.77, "interface_dipole_eV": -1.26, "alignment": "straddling (type I), with the lower conduction edge in TiPtGe and the higher valence edge in TiPtGe"}, "standard_errors": {}, "definitions": {"valence_offset_eV": "The film's valence edge less the substrate's.", "conduction_offset_eV": "The film's conduction edge less the substrate's.", "work_of_separation_J_per_m2": "The energy to part the interface into two relaxed slabs, with the film still strained.", "shortest_distance_across_A": "The shortest distance between an atom of the substrate and one of the film.", "interface_dipole_eV": "How far joining raises the film's levels against the substrate's, from where a common vacuum level puts them."}, "search": ["the learned potential PET-MAD, with D3's dispersion, relaxed 32 placings, and has a work of separation of 2.35 J/m² for this one", "TiPtGe ends, before relaxing and in one cell of its face, in TiPtGe, TiPtGe at 2.1 Å", "Y₃Al₅O₁₂ ends, before relaxing and in one cell of its face, in O, YAl at 0.4 Å, O₃ at 1.0 Å, Y₂Al₂O₄ at 1.6 Å (the cut goes through a plane of O₄, and leaves it partly filled, with O)"], "other_endings": [], "bonding": "shortest distance across 1.77 Å (O–Ti, the film's atom first); contacts within 1.17 times their covalent radii and 0.7 Å of both atoms' shortest: O–Ti 5.0 per nm² at 1.77–2.05 Å, Al–Pt 3.0 per nm² at 2.36–2.59 Å, Y–Pt 2.0 per nm² at 2.94–3.10 Å, Y–Ge 3.0 per nm² at 2.99–3.23 Å", "structure": {"cell_A": [[8.396, 5.937, 0.0], [-8.396, 5.937, 0.0], [0.0, 0.0, 57.6]], "symbols": "Ti Pt Ge Ti Pt Ge Ti Pt Ge Ti Pt Ge Ti Pt Ge Ti Pt Ge Ti Pt Ge Ti Pt Ge Ti Pt Ge Ti Pt Ge Ti Pt Ge Ti Pt Ge Ti Pt Ge Ti Pt Ge Ti Pt Ge Ti Pt Ge Ti Pt Ge Ti Pt Ge Ti Pt Ge Ti Pt Ge Ti Pt Ge Ti Pt Ge Ti Pt Ge Ti Pt Ge Ti Pt Ge Ti Pt Ge Ti Pt Ge Ti Pt Ge Ti Pt Ge Ti Pt Ge Ti Pt Ge Ti Pt Ge Ti Pt Ge Ti Pt Ge Ti Pt Ge Ti Pt Ge Ti Pt Ge Ti Pt Ge Ti Pt Ge Ti Pt Ge Ti Pt Ge Ti Pt Ge Ti Pt Ge Ti Pt Ge O Y Al O O O Y Y Al Al O O O O O O O O Al Al Al Al O O O O O O O O Y Y Al Al O O O O Y Y Al Al O O O O Y Y Al Al O O O O O O O O Al Al Al Al O O O O O O O O Y Y Al Al O O O O Y Y Al Al O O O O Y Y Al Al O O O O O O O O Al Al Al Al O O O O O O O O Y Y Al Al O O O O Y Y Al Al O O O O Y Y Al Al O O O O O O O O Al Al Al Al O O O O O O O O Y Y Al Al O O O O Y Y Al Al O O O O Y Y Al Al O O O O O O O O Al Al Al Al O O O O O O O O Y Y Al Al O O O Y Al O", "substrate_atoms": 132, "positions_from_the_learned_potential_A": [[-4.2, 5.91, 6.85], [-2.1, 10.37, 6.93], [4.2, 2.99, 6.76], [-2.1, 8.89, 8.88], [-4.2, 7.41, 8.92], [-2.1, 5.96, 8.92], [-4.2, 5.94, 11.0], [6.3, 4.46, 10.99], [4.2, 2.97, 11.0], [-2.1, 8.91, 13.09], [-4.2, 7.42, 13.09], [-2.1, 5.94, 13.09], [-4.2, 5.94, 15.19], [-2.1, 10.39, 15.19], [-4.2, 8.91, 15.19], [-2.1, 8.91, 17.28], [-4.2, 7.42, 17.28], [-2.1, 5.94, 17.28], [-4.2, 5.94, 19.38], [-2.1, 10.39, 19.38], [-4.2, 8.91, 19.38], [-2.1, 8.91, 21.48], [-4.2, 7.42, 21.48], [-2.1, 5.94, 21.48], [-4.21, 5.94, 23.6], [-2.1, 10.38, 23.59], [-4.17, 8.89, 23.57], [-2.1, 9.0, 25.75], [-4.17, 7.38, 25.68], [-2.1, 5.95, 25.59], [-3.99, 5.99, 28.0], [6.2, 4.67, 27.86], [4.24, 3.02, 27.7], [0.0, 11.85, 6.85], [2.1, 4.44, 6.93], [0.0, 2.99, 6.76], [2.1, 2.96, 8.88], [-0.0, 1.47, 8.92], [-6.3, 5.96, 8.92], [0.0, 0.0, 11.0], [2.1, 4.46, 10.99], [0.0, 2.97, 11.0], [2.1, 2.97, 13.09], [0.0, 1.48, 13.09], [-6.3, 5.94, 13.09], [0.0, 0.0, 15.19], [2.1, 4.45, 15.19], [0.0, 2.97, 15.19], [2.1, 2.97, 17.28], [0.0, 1.48, 17.28], [-6.3, 5.94, 17.28], [0.0, 0.0, 19.38], [2.1, 4.45, 19.38], [0.0, 2.97, 19.38], [2.1, 2.97, 21.48], [0.0, 1.48, 21.48], [-6.3, 5.94, 21.48], [0.02, 11.84, 23.57], [2.1, 4.46, 23.57], [0.01, 3.01, 23.51], [2.17, 2.91, 25.59], [0.04, 1.47, 25.5], [-6.3, 5.9, 25.81], [6.8, 6.86, 29.05], [2.04, 4.39, 27.57], [0.06, 3.02, 27.38], [0.0, 5.91, 6.85], [2.1, 10.37, 6.93], [0.0, 8.92, 6.76], [2.1, 8.89, 8.88], [-0.0, 7.41, 8.92], [2.1, 5.96, 8.92], [0.0, 5.94, 11.0], [-6.3, 4.46, 10.99], [0.0, 8.91, 11.0], [2.1, 8.91, 13.09], [0.0, 7.42, 13.09], [2.1, 5.94, 13.09], [0.0, 5.94, 15.19], [2.1, 10.39, 15.19], [0.0, 8.91, 15.19], [2.1, 8.91, 17.28], [-0.0, 7.42, 17.28], [2.1, 5.94, 17.28], [0.0, 5.94, 19.38], [2.1, 10.39, 19.38], [0.0, 8.91, 19.38], [2.1, 8.91, 21.48], [-0.0, 7.42, 21.48], [2.1, 5.94, 21.48], [-0.0, 5.98, 23.61], [-6.29, 4.46, 23.63], [0.02, 8.92, 23.6], [2.14, 8.98, 25.82], [-0.02, 7.53, 25.74], [2.08, 6.0, 25.62], [-0.06, 5.83, 27.57], [-5.95, 4.55, 28.08], [0.08, 9.53, 27.54], [4.2, 5.91, 6.85], [-2.1, 4.44, 6.93], [-4.2, 2.99, 6.76], [-2.1, 2.96, 8.88], [4.2, 7.41, 8.92], [6.3, 5.96, 8.92], [4.2, 5.94, 11.0], [-2.1, 4.46, 10.99], [-4.2, 2.97, 11.0], [-2.1, 2.97, 13.09], [4.2, 7.42, 13.09], [6.3, 5.94, 13.09], [4.2, 5.94, 15.19], [-2.1, 4.45, 15.19], [4.2, 8.91, 15.19], [-2.1, 2.97, 17.28], [4.2, 7.42, 17.28], [6.3, 5.94, 17.28], [4.2, 5.94, 19.38], [-2.1, 4.45, 19.38], [4.2, 8.91, 19.38], [-2.1, 2.97, 21.48], [4.2, 7.42, 21.48], [6.3, 5.94, 21.48], [4.2, 5.92, 23.56], [-2.1, 4.46, 23.53], [4.16, 8.91, 23.55], [-2.13, 2.83, 25.46], [4.15, 7.38, 25.61], [6.33, 5.96, 25.69], [4.02, 6.0, 28.06], [-2.05, 4.26, 27.5], [4.33, 8.75, 27.75], [3.37, 9.2, 50.84], [2.03, 5.24, 50.49], [2.11, 8.38, 50.08], [0.61, 7.66, 50.75], [5.4, 7.25, 50.06], [-0.86, 3.03, 50.14], [-3.08, 3.57, 49.96], [-0.97, 0.88, 49.66], [-2.81, 9.79, 49.44], [-0.73, 6.98, 49.75], [-2.42, 6.52, 49.84], [-1.21, 10.22, 49.76], [1.82, 3.54, 49.37], [2.68, 6.87, 49.31], [4.2, 4.86, 49.5], [0.21, 5.52, 49.29], [-7.66, 5.55, 48.76], [-4.34, 5.04, 48.74], [-3.71, 6.68, 48.54], [0.06, 3.71, 48.69], [4.42, 6.7, 48.64], [0.08, 9.83, 48.51], [-0.5, 8.0, 48.29], [-3.29, 8.52, 48.39], [4.55, 8.45, 47.93], [-0.02, 1.98, 47.87], [-1.52, 4.13, 47.75], [6.07, 6.23, 47.78], [-5.46, 7.29, 47.66], [1.8, 9.12, 48.26], [3.24, 3.69, 47.62], [1.19, 6.6, 47.48], [-4.98, 3.84, 47.69], [-7.14, 6.72, 47.59], [3.42, 6.04, 47.06], [1.13, 4.38, 47.03], [-0.57, 10.08, 46.81], [-3.11, 6.41, 46.82], [-1.94, 2.29, 46.52], [-1.87, 8.22, 46.38], [6.49, 5.24, 46.41], [-1.86, 5.23, 46.46], [5.24, 4.1, 46.0], [-0.6, 6.35, 45.98], [-7.19, 6.14, 45.88], [-5.06, 4.31, 45.97], [1.26, 9.75, 45.36], [-5.05, 6.75, 45.44], [1.24, 3.76, 45.4], [3.36, 6.72, 45.44], [1.72, 7.41, 45.41], [2.88, 3.13, 45.37], [-2.32, 4.14, 45.17], [6.9, 6.36, 45.17], [0.01, 2.56, 45.03], [4.57, 7.94, 45.03], [-3.32, 7.94, 44.5], [-0.5, 8.5, 44.5], [0.19, 6.74, 44.33], [-4.01, 3.77, 44.33], [4.39, 3.77, 44.33], [0.19, 0.8, 44.33], [3.7, 5.53, 44.17], [0.88, 4.97, 44.17], [0.37, 10.91, 43.64], [-4.18, 5.53, 43.64], [2.71, 9.33, 43.5], [-6.52, 7.11, 43.5], [-1.32, 6.13, 43.32], [5.9, 4.37, 43.32], [-0.85, 3.77, 43.27], [5.44, 6.73, 43.26], [-0.85, 9.7, 43.26], [-2.96, 6.74, 43.26], [-0.8, 1.4, 42.8], [-3.02, 3.17, 42.8], [3.57, 3.4, 42.64], [1.01, 7.1, 42.64], [-6.11, 5.25, 42.2], [2.29, 5.25, 42.2], [2.29, 2.28, 42.2], [2.29, 8.22, 42.2], [1.01, 3.4, 41.76], [3.57, 7.1, 41.76], [-3.01, 7.34, 41.6], [-0.8, 9.1, 41.6], [-2.96, 9.71, 41.14], [-0.85, 6.73, 41.14], [-2.96, 3.76, 41.14], [-0.85, 0.8, 41.14], [5.89, 6.13, 41.08], [-1.31, 4.37, 41.08], [1.88, 9.33, 40.9], [-5.69, 7.11, 40.9], [-4.19, 4.97, 40.76], [0.37, 11.47, 40.77], [0.89, 5.54, 40.24], [3.69, 4.97, 40.24], [4.39, 6.74, 40.07], [0.19, 9.7, 40.07], [-4.01, 6.74, 40.07], [0.19, 3.77, 40.07], [-0.5, 2.0, 39.9], [-3.31, 2.57, 39.9], [-3.83, 8.5, 39.37], [0.01, 7.94, 39.37], [-1.49, 10.07, 39.24], [-2.32, 6.36, 39.24], [2.88, 7.34, 39.06], [1.7, 3.16, 39.06], [-5.05, 3.77, 39.0], [-7.16, 6.74, 39.0], [3.34, 3.77, 39.0], [1.24, 6.73, 39.0], [-5.0, 6.13, 38.54], [1.18, 10.31, 38.54], [-0.63, 4.13, 38.37], [5.21, 6.37, 38.37], [-1.91, 8.22, 37.94], [-1.91, 2.28, 37.94], [-1.91, 5.25, 37.94], [6.49, 5.25, 37.94], [-3.19, 4.13, 37.5], [7.77, 6.37, 37.5], [1.18, 6.14, 37.34], [3.4, 4.36, 37.34], [1.24, 3.77, 36.87], [3.34, 6.74, 36.87], [1.24, 9.71, 36.88], [-5.05, 6.73, 36.88], [1.7, 1.41, 36.81], [2.88, 9.1, 36.81], [-2.32, 10.08, 36.64], [-1.49, 6.36, 36.64], [0.01, 8.5, 36.5], [-3.83, 7.94, 36.5], [5.08, 7.94, 35.97], [-0.5, 2.57, 35.97], [0.19, 0.8, 35.8], [4.39, 3.77, 35.8], [-4.01, 3.77, 35.8], [0.19, 6.73, 35.8], [-4.7, 5.53, 35.64], [0.88, 10.91, 35.64], [0.36, 4.97, 35.1], [4.23, 5.54, 35.1], [2.71, 3.39, 34.98], [1.88, 7.1, 34.98], [7.09, 6.13, 34.75], [-2.5, 4.38, 34.76], [-0.89, 9.72, 34.78], [-2.97, 6.72, 34.74], [-0.86, 3.76, 34.73], [5.45, 6.75, 34.72], [-0.84, 7.39, 34.31], [-3.04, 9.14, 34.23], [3.58, 9.34, 34.12], [1.01, 1.12, 34.09], [2.34, 5.26, 33.71], [-6.06, 5.25, 33.69], [2.32, 8.21, 33.69], [2.27, 2.27, 33.7], [1.01, 9.35, 33.35], [-4.83, 7.12, 33.26], [5.41, 7.33, 33.06], [-0.74, 3.11, 33.08], [-3.0, 3.72, 32.53], [-0.82, 0.79, 32.59], [-3.0, 9.74, 32.57], [-0.91, 6.85, 32.65], [-2.53, 6.19, 32.52], [-1.32, 10.35, 32.5], [1.8, 3.39, 32.44], [2.74, 7.07, 32.41], [4.19, 4.98, 32.12], [0.39, 5.72, 32.39], [-7.59, 5.51, 31.5], [-4.78, 4.98, 31.68], [-4.12, 6.73, 31.52], [0.19, 4.05, 31.72], [4.43, 6.8, 31.48], [0.28, 9.68, 31.73], [-0.59, 8.07, 31.43], [-3.38, 8.53, 31.33], [4.35, 8.55, 30.94], [0.17, 1.16, 29.29], [-1.42, 4.12, 30.93], [6.21, 6.66, 30.72], [-5.62, 7.34, 30.56], [1.59, 8.99, 30.7], [3.09, 3.61, 30.45], [1.4, 6.77, 30.55], [-5.24, 3.77, 30.4], [-6.83, 6.2, 29.96], [3.52, 6.14, 29.88], [1.16, 4.53, 30.26], [-3.16, 6.32, 29.84], [-1.96, 8.27, 29.65], [-1.78, 5.19, 29.66], [-0.53, 6.52, 29.28]], "relaxed_positions_A": [[-4.2, 5.91, 6.85], [-2.1, 10.37, 6.93], [4.2, 2.99, 6.76], [-2.1, 8.89, 8.88], [-4.2, 7.41, 8.92], [-2.1, 5.96, 8.92], [-4.2, 5.94, 11.0], [6.3, 4.46, 10.99], [4.2, 2.97, 11.0], [-2.1, 8.91, 13.09], [-4.2, 7.42, 13.09], [-2.1, 5.94, 13.09], [-4.2, 5.94, 15.19], [-2.1, 10.39, 15.19], [-4.2, 8.91, 15.19], [-2.1, 8.91, 17.28], [-4.2, 7.42, 17.28], [-2.1, 5.94, 17.28], [-4.2, 5.94, 19.38], [-2.1, 10.39, 19.38], [-4.2, 8.91, 19.38], [-2.1, 8.91, 21.48], [-4.2, 7.42, 21.48], [-2.1, 5.94, 21.48], [-4.2, 5.93, 23.6], [-2.12, 10.39, 23.57], [-4.21, 8.9, 23.58], [-2.11, 8.98, 25.72], [-4.17, 7.42, 25.69], [-2.13, 5.96, 25.6], [-4.04, 6.16, 28.05], [6.28, 4.71, 27.88], [4.27, 3.01, 27.73], [0.0, 11.85, 6.85], [2.1, 4.44, 6.93], [0.0, 2.99, 6.76], [2.1, 2.96, 8.88], [-0.0, 1.47, 8.92], [-6.3, 5.96, 8.92], [0.0, 0.0, 11.0], [2.1, 4.46, 10.99], [0.0, 2.97, 11.0], [2.1, 2.97, 13.09], [0.0, 1.48, 13.09], [-6.3, 5.94, 13.09], [0.0, 0.0, 15.19], [2.1, 4.45, 15.19], [0.0, 2.97, 15.19], [2.1, 2.97, 17.28], [0.0, 1.48, 17.28], [-6.3, 5.94, 17.28], [0.0, 0.0, 19.38], [2.1, 4.45, 19.38], [0.0, 2.97, 19.38], [2.1, 2.97, 21.48], [0.0, 1.48, 21.48], [-6.3, 5.94, 21.48], [0.01, 11.83, 23.56], [2.09, 4.46, 23.58], [0.02, 2.98, 23.54], [2.13, 2.91, 25.67], [0.03, 1.45, 25.56], [-6.29, 5.93, 25.77], [6.9, 6.96, 29.06], [2.04, 4.4, 27.64], [-0.03, 3.01, 27.42], [0.0, 5.91, 6.85], [2.1, 10.37, 6.93], [0.0, 8.92, 6.76], [2.1, 8.89, 8.88], [-0.0, 7.41, 8.92], [2.1, 5.96, 8.92], [0.0, 5.94, 11.0], [-6.3, 4.46, 10.99], [0.0, 8.91, 11.0], [2.1, 8.91, 13.09], [0.0, 7.42, 13.09], [2.1, 5.94, 13.09], [0.0, 5.94, 15.19], [2.1, 10.39, 15.19], [0.0, 8.91, 15.19], [2.1, 8.91, 17.28], [0.0, 7.42, 17.28], [2.1, 5.94, 17.28], [0.0, 5.94, 19.38], [2.1, 10.39, 19.38], [0.0, 8.91, 19.38], [2.1, 8.91, 21.48], [0.0, 7.42, 21.48], [2.1, 5.94, 21.48], [-0.01, 5.97, 23.61], [-6.28, 4.45, 23.6], [-0.0, 8.93, 23.57], [2.07, 8.97, 25.8], [-0.04, 7.53, 25.74], [2.06, 5.98, 25.66], [-0.08, 5.83, 27.56], [-6.02, 4.69, 28.07], [0.09, 9.63, 27.51], [4.2, 5.91, 6.85], [-2.1, 4.44, 6.93], [-4.2, 2.99, 6.76], [-2.1, 2.96, 8.88], [4.2, 7.41, 8.92], [6.3, 5.96, 8.92], [4.2, 5.94, 11.0], [-2.1, 4.46, 10.99], [-4.2, 2.97, 11.0], [-2.1, 2.97, 13.09], [4.2, 7.42, 13.09], [6.3, 5.94, 13.09], [4.2, 5.94, 15.19], [-2.1, 4.45, 15.19], [4.2, 8.91, 15.19], [-2.1, 2.97, 17.28], [4.2, 7.42, 17.28], [6.3, 5.94, 17.28], [4.2, 5.94, 19.38], [-2.1, 4.45, 19.38], [4.2, 8.91, 19.38], [-2.1, 2.97, 21.48], [4.2, 7.42, 21.48], [6.3, 5.94, 21.48], [4.19, 5.93, 23.59], [-2.1, 4.45, 23.54], [4.17, 8.89, 23.57], [-2.13, 2.78, 25.48], [4.12, 7.37, 25.7], [6.31, 5.94, 25.68], [4.05, 5.94, 27.98], [-2.11, 4.32, 27.48], [4.19, 9.1, 27.5], [3.41, 9.25, 50.81], [2.07, 5.29, 50.46], [2.14, 8.43, 50.05], [0.65, 7.72, 50.72], [5.43, 7.3, 50.03], [-0.82, 3.08, 50.11], [-3.04, 3.63, 49.93], [-0.94, 0.93, 49.63], [-2.77, 9.84, 49.41], [-0.7, 7.03, 49.72], [-2.38, 6.58, 49.81], [-1.18, 10.28, 49.73], [1.86, 3.59, 49.34], [2.71, 6.92, 49.28], [4.24, 4.91, 49.47], [0.25, 5.57, 49.26], [-7.62, 5.6, 48.73], [-4.3, 5.1, 48.71], [-3.68, 6.73, 48.5], [0.09, 3.76, 48.66], [4.45, 6.75, 48.61], [0.11, 9.88, 48.48], [-0.46, 8.06, 48.26], [-3.26, 8.58, 48.36], [4.58, 8.5, 47.89], [0.02, 2.04, 47.84], [-1.48, 4.18, 47.72], [6.1, 6.28, 47.75], [-5.42, 7.34, 47.63], [1.84, 9.18, 48.23], [3.27, 3.75, 47.59], [1.22, 6.66, 47.45], [-4.94, 3.89, 47.66], [-7.11, 6.78, 47.56], [3.45, 6.09, 47.03], [1.17, 4.44, 47.0], [-0.53, 10.14, 46.78], [-3.07, 6.47, 46.79], [-1.9, 2.34, 46.49], [-1.83, 8.27, 46.35], [6.52, 5.29, 46.38], [-1.83, 5.28, 46.43], [5.27, 4.16, 45.97], [-0.57, 6.41, 45.95], [-7.16, 6.2, 45.85], [-5.02, 4.36, 45.94], [1.29, 9.81, 45.33], [-5.01, 6.8, 45.41], [1.27, 3.81, 45.37], [3.4, 6.78, 45.41], [1.75, 7.46, 45.38], [2.92, 3.19, 45.34], [-2.28, 4.19, 45.14], [6.94, 6.41, 45.14], [0.05, 2.62, 45.0], [4.61, 7.99, 45.0], [-3.28, 7.99, 44.47], [-0.46, 8.56, 44.47], [0.23, 6.79, 44.3], [-3.97, 3.82, 44.3], [4.43, 3.82, 44.3], [0.23, 0.85, 44.3], [3.74, 5.59, 44.14], [0.92, 5.02, 44.14], [0.41, 10.96, 43.61], [-4.15, 5.58, 43.61], [2.74, 9.38, 43.47], [-6.48, 7.16, 43.47], [-1.28, 6.18, 43.29], [5.93, 4.43, 43.29], [-0.82, 3.82, 43.23], [5.47, 6.79, 43.23], [-0.82, 9.75, 43.23], [-2.93, 6.79, 43.23], [-0.76, 1.45, 42.77], [-2.98, 3.22, 42.77], [3.61, 3.46, 42.61], [1.05, 7.15, 42.61], [-6.07, 5.3, 42.17], [2.33, 5.3, 42.17], [2.33, 2.33, 42.17], [2.33, 8.27, 42.17], [1.05, 3.46, 41.73], [3.61, 7.15, 41.73], [-2.98, 7.39, 41.57], [-0.76, 9.16, 41.57], [-2.92, 9.76, 41.11], [-0.82, 6.79, 41.11], [-2.92, 3.82, 41.11], [-0.82, 0.86, 41.11], [5.93, 6.18, 41.05], [-1.28, 4.43, 41.05], [1.91, 9.39, 40.87], [-5.66, 7.16, 40.87], [-4.15, 5.02, 40.73], [0.41, 11.52, 40.73], [0.92, 5.59, 40.2], [3.73, 5.02, 40.21], [4.42, 6.79, 40.04], [0.23, 9.76, 40.04], [-3.97, 6.79, 40.04], [0.23, 3.82, 40.04], [-0.47, 2.05, 39.87], [-3.28, 2.62, 39.87], [-3.79, 8.56, 39.34], [0.05, 7.99, 39.34], [-1.46, 10.13, 39.21], [-2.29, 6.42, 39.2], [2.92, 7.4, 39.03], [1.73, 3.22, 39.03], [-5.02, 3.82, 38.97], [-7.12, 6.79, 38.97], [3.38, 3.82, 38.97], [1.27, 6.79, 38.97], [-4.96, 6.19, 38.51], [1.22, 10.36, 38.51], [-0.59, 4.18, 38.34], [5.25, 6.43, 38.34], [-1.87, 8.27, 37.9], [-1.87, 2.34, 37.91], [-1.88, 5.31, 37.91], [6.53, 5.3, 37.91], [-3.15, 4.18, 37.47], [7.81, 6.43, 37.47], [1.22, 6.19, 37.31], [3.44, 4.42, 37.31], [1.27, 3.82, 36.84], [3.38, 6.79, 36.84], [1.27, 9.76, 36.85], [-5.01, 6.79, 36.85], [1.74, 1.46, 36.78], [2.92, 9.15, 36.78], [-2.28, 10.13, 36.61], [-1.46, 6.41, 36.61], [0.05, 8.55, 36.47], [-3.79, 7.99, 36.47], [5.12, 7.99, 35.94], [-0.46, 2.62, 35.94], [0.23, 0.85, 35.77], [4.43, 3.82, 35.77], [-3.97, 3.82, 35.77], [0.23, 6.79, 35.77], [-4.66, 5.59, 35.61], [0.92, 10.96, 35.61], [0.4, 5.02, 35.08], [4.27, 5.59, 35.07], [2.74, 3.45, 34.96], [1.92, 7.14, 34.95], [7.14, 6.19, 34.71], [-2.46, 4.42, 34.73], [-0.86, 9.79, 34.74], [-2.93, 6.77, 34.7], [-0.82, 3.81, 34.69], [5.49, 6.81, 34.68], [-0.8, 7.44, 34.29], [-3.01, 9.21, 34.2], [3.61, 9.39, 34.09], [1.05, 1.19, 34.07], [2.39, 5.32, 33.67], [-6.04, 5.31, 33.66], [2.36, 8.26, 33.67], [2.3, 2.33, 33.67], [1.03, 9.39, 33.35], [-4.79, 7.17, 33.25], [5.43, 7.39, 33.02], [-0.69, 3.17, 33.03], [-2.96, 3.77, 32.48], [-0.77, 0.86, 32.47], [-2.96, 9.83, 32.54], [-0.86, 6.89, 32.63], [-2.49, 6.23, 32.51], [-1.29, 10.42, 32.46], [1.83, 3.45, 32.4], [2.78, 7.14, 32.37], [4.21, 5.06, 32.06], [0.44, 5.78, 32.34], [-7.48, 5.53, 31.59], [-4.72, 5.04, 31.68], [-4.06, 6.79, 31.53], [0.24, 4.12, 31.66], [4.45, 6.88, 31.43], [0.32, 9.73, 31.73], [-0.56, 8.13, 31.42], [-3.34, 8.58, 31.35], [4.36, 8.62, 30.86], [0.16, 1.25, 29.64], [-1.37, 4.19, 30.9], [6.17, 6.75, 30.69], [-5.55, 7.38, 30.58], [1.62, 9.06, 30.69], [3.14, 3.63, 30.44], [1.44, 6.86, 30.51], [-5.23, 3.87, 30.37], [-6.77, 6.23, 30.01], [3.54, 6.31, 29.74], [1.25, 4.6, 30.19], [-3.11, 6.38, 29.86], [-1.93, 8.32, 29.65], [-1.76, 5.23, 29.62], [-0.48, 6.59, 29.24]], "largest_force_eV_per_A": 0.057}, "notes_on_the_results": {"warnings": ["Alone, the slab of TiPtGe has states deep in its gap, as a face that isn't fully reconstructed does. Its bare levels, the dipole and the work may therefore be far from a real surface's, and so may the line-up where the crystals hardly bond.", "Y₃Al₅O₁₂'s bare levels, and so the dipole, are those of its partly filled plane, and may be far from a real surface's. So may the line-up, where the crystals hardly bond.", "The joined cell has rearranged, moving an atom of Ti in TiPtGe by 2.2 Å and an atom of O in Y₃Al₅O₁₂ by 1.4 Å, and another search could end elsewhere.", "The crystals have begun to react or mix, and the values include that. These atoms have lost at least half of their shortest bonds to their own crystal, and are bonded to the other: 1 Ti of TiPtGe (from Pt to O) and 1 O of Y₃Al₅O₁₂ (from Al to Ti).", "Alone, the slab of Y₃Al₅O₁₂ has rearranged, moving an atom of O by 2.7 Å. Its bare levels are that slab's, and the work is measured against it."]}, "run_times": ["structure search with the learned potential PET-MAD and D3 (332 atoms): 1,109 s on 16 vCPUs (AMD EPYC).", "r²SCAN+rVV10 potentials and edges of a bulk crystal in our DFT code, 2 runs (3 to 80 atoms): 5 to 13 s each on 16 vCPUs (AMD EPYC).", "HSE06 band edges of a bulk crystal in our DFT code (3 atoms): 8 s on 16 vCPUs (AMD EPYC).", "HSE06 band edges of a bulk crystal in our DFT code (80 atoms): 28 s on 60 vCPUs (AMD EPYC).", "r²SCAN+rVV10 relaxation of a slab in our DFT code, 3 runs (132 to 332 atoms): 159 to 2,483 s each on 16 vCPUs (Intel Xeon).", "r²SCAN+rVV10 single point of a slab in our DFT code, 3 runs (132 to 332 atoms): 82 to 642 s each on 16 vCPUs (Intel Xeon)."]}